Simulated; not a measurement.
{"material": "Fm-3m K₂Te(110) on I4/mmm BaO₂(001)", "family": "junctions of semiconductors and insulators", "design": {"substrate": "BaO2", "film": "K2Te", "fit": 1}, "method": "One abrupt interface between two stoichiometric slabs in vacuum, at 0 K, with the film strained to the substrate. Each crystal was relaxed beforehand in r²SCAN+rVV10 in VASP. The learned potential PET-MAD ranked its faces and endings, and with D3 chose the arrangement, and but for a ferromagnet set the film's thinning and inner displacements and each slab's far face, which DFT holds as they are. r²SCAN+rVV10 in our DFT code (PAW, 480 eV, dipole correction) relaxed up to 6 Å on each side of the interface, and the same atoms of each slab alone, for up to three pairs of endings. The values are those of the pair with the highest work of separation less what its two cuts cost in the potential. Band edges are those of the unstrained bulk crystals in HSE06, plus any spin–orbit shift from r²SCAN in VASP, lined up by the atoms' potentials in each slab's middle, and followed to the interface along any field there.", "check_against_measurements": {"summary": "The valence offsets were compared with published measurements on 103 pairs, whatever face was measured, and the conduction offsets on 40, many of them derived from measured gaps. They were 0.91 and 0.93 eV off (root mean square). Half of the valence offsets were within 0.38 eV, but 19 missed by over 1 eV, and the worst by 3.9 eV. Sorted afterwards, those with a face that is said to be made neutral by a partly filled plane, or with a warning of a field, did no better than predicting no change, and those with a gap of over 6 eV were about 1.2 eV off. The work and the dipole are unchecked. About a fifth of the library was added after this comparison: most of its magnets, ordered alloys and semimetals, every crystal of over 24 atoms, and those with Pr, Nd or a noble gas.", "properties": {"valence offset": {"bar": "missed, with a mean error in a change of 0.92 eV, against a bar of 0.35 and 1.76 for predicting no change", "least_change_taken_as_resolved": "0.95 eV"}, "conduction offset": {"bar": "missed, with a mean error in a change of 0.70 eV, against a bar of 0.35 and 1.42 for predicting no change", "least_change_taken_as_resolved": "0.95 eV"}}}, "known_limit": "Our DFT code often warns that a k-mesh, which is shifted off Γ, lacks the crystal's symmetry. For 107 bulk crystals with that warning, the HSE06 gaps were within 0.1 eV of VASP's. Its effect on the slabs is untested.", "warnings": ["Nothing tests whether the two crystals would react, or whether this interface could be grown. Other faces, endings or oxygen contents can give very different values."], "substrate": {"formula": "BaO2", "space_group": "I4/mmm", "lattice_lengths_A": [3.79, 3.79, 6.813], "face": "(001)", "cells_in_the_ending": 1, "outer_planes_before_relaxing": "O, Ba at 0.7 Å, O at 1.5 Å", "hse06_gap_eV": 3.86, "spin_orbit_coupling_included": true, "bare_ionisation_energy_eV": 5.54, "bare_electron_affinity_eV": 1.68}, "film": {"formula": "K2Te", "space_group": "Fm-3m", "lattice_lengths_A": [8.131, 8.131, 8.131], "face": "(110)", "cells_in_the_ending": 1, "outer_planes_before_relaxing": "K₂Te, K₂Te at 2.9 Å", "hse06_gap_eV": 2.78, "spin_orbit_coupling_included": true, "bare_ionisation_energy_eV": 4.48, "bare_electron_affinity_eV": 1.7}, "fit": "3 cells of K₂Te(110) on 10 of BaO₂(001), with [001] along [120], in 143.7 Å² and 243 atoms; the film is strained by +4.2% and −1.7% in the plane and −0.7% along its normal", "values": {"valence_offset_eV": 1.15, "conduction_offset_eV": 0.07, "work_of_separation_J_per_m2": 0.3, "shortest_distance_across_A": 2.67, "interface_dipole_eV": 0.09, "alignment": "between types I and II, as the two conduction edges are nearly level"}, "standard_errors": {}, "definitions": {"valence_offset_eV": "The film's valence edge less the substrate's.", "conduction_offset_eV": "The film's conduction edge less the substrate's.", "work_of_separation_J_per_m2": "The energy to part the interface into two relaxed slabs, with the film still strained.", "shortest_distance_across_A": "The shortest distance between an atom of the substrate and one of the film.", "interface_dipole_eV": "How far joining raises the film's levels against the substrate's, from where a common vacuum level puts them."}, "search": ["the learned potential PET-MAD, with D3's dispersion, relaxed 32 placings, and has a work of separation of 0.31 J/m² for this one", "BaO₂ ends, before relaxing and in one cell of its face, in O, Ba at 0.7 Å, O at 1.5 Å", "K₂Te ends, before relaxing and in one cell of its face, in K₂Te, K₂Te at 2.9 Å"], "other_endings": [], "bonding": "shortest distance across 2.67 Å (K–O, the film's atom first); contacts within 1.17 times their covalent radii and 0.7 Å of both atoms' shortest: K–O 2.8 per nm² at 2.67–2.76 Å, K–Ba 1.4 per nm² at 3.71 Å, Te–Ba 2.8 per nm² at 3.72–4.00 Å", "structure": {"cell_A": [[3.79, 7.581, 0.0], [-15.161, 7.581, 0.0], [0.0, 0.0, 51.2]], "symbols": "O Ba O O Ba O O Ba O O Ba O O Ba O O Ba O O Ba O O Ba O O Ba O O Ba O O Ba O O Ba O O Ba O O Ba O O Ba O O Ba O O Ba O O Ba O O Ba O O Ba O O Ba O O Ba O O Ba O O Ba O O Ba O O Ba O O Ba O O Ba O O Ba O O Ba O O Ba O O Ba O O Ba O O Ba O O Ba O O Ba O O Ba O O Ba O O Ba O O Ba O O Ba O O Ba O O Ba O O Ba O O Ba O O Ba O O Ba O O Ba O O Ba O O Ba O O Ba O O Ba O O Ba O O Ba O O Ba O O Ba O O Ba O O Ba O O Ba O O Ba O K K Te K K Te K K Te K K Te K K Te K K Te K K Te K K Te K K Te K K Te K K Te K K Te K K Te K K Te K K Te K K Te K K Te K K Te K K Te K K Te K K Te", "substrate_atoms": 180, "positions_from_the_learned_potential_A": [[-7.58, 11.36, 6.52], [-9.48, 9.46, 7.28], [-11.38, 7.57, 8.01], [-9.48, 9.48, 9.92], [-11.37, 7.57, 10.66], [-9.48, 9.48, 11.4], [-7.58, 11.37, 13.31], [-9.48, 9.48, 14.06], [-11.37, 7.58, 14.8], [-9.48, 9.48, 16.72], [-11.37, 7.58, 17.46], [-9.48, 9.48, 18.21], [-7.58, 11.37, 20.13], [-9.48, 9.45, 20.85], [-11.38, 7.6, 21.61], [-9.49, 9.43, 23.68], [-11.47, 7.57, 24.24], [-9.48, 9.41, 25.18], [-11.37, 7.57, 6.52], [-9.48, 13.25, 7.28], [-11.38, 11.36, 8.01], [-9.48, 13.27, 9.92], [-11.37, 11.36, 10.66], [-9.48, 13.27, 11.4], [-11.37, 7.58, 13.31], [-9.48, 13.27, 14.06], [-11.37, 11.37, 14.8], [-9.48, 13.27, 16.72], [-11.37, 11.37, 17.46], [-9.48, 13.27, 18.21], [-11.37, 7.58, 20.13], [-9.47, 13.26, 20.84], [-11.37, 11.37, 21.61], [-9.45, 13.17, 23.46], [-11.37, 11.37, 24.22], [-9.43, 13.14, 24.96], [-3.79, 7.57, 6.52], [-5.69, 5.67, 7.28], [-3.8, 11.36, 8.01], [-5.69, 5.69, 9.92], [-3.79, 11.36, 10.66], [-5.69, 5.69, 11.4], [-3.79, 7.58, 13.31], [-5.69, 5.69, 14.06], [-7.58, 3.79, 14.8], [-5.69, 5.69, 16.72], [-7.58, 3.79, 17.46], [-5.69, 5.69, 18.21], [-3.79, 7.58, 20.13], [-5.69, 5.66, 20.87], [-3.8, 11.37, 21.62], [-5.65, 5.65, 23.59], [-7.64, 3.85, 24.35], [-5.59, 5.69, 25.08], [-3.79, 11.36, 6.52], [-5.69, 9.46, 7.28], [-7.59, 7.57, 8.01], [-5.69, 9.48, 9.92], [-7.58, 7.57, 10.66], [-5.69, 9.48, 11.4], [-3.79, 11.37, 13.31], [-5.69, 9.48, 14.06], [-7.58, 7.58, 14.8], [-5.69, 9.48, 16.72], [-7.58, 7.58, 17.46], [-5.69, 9.48, 18.21], [-3.79, 11.37, 20.13], [-5.68, 9.47, 20.84], [-7.57, 7.59, 21.62], [-5.68, 9.44, 23.53], [-7.59, 7.52, 24.27], [-5.69, 9.44, 25.03], [-7.58, 7.57, 6.52], [-9.48, 5.67, 7.28], [-7.59, 11.36, 8.01], [-9.48, 5.69, 9.92], [-7.58, 11.36, 10.66], [-9.48, 5.69, 11.4], [-7.58, 7.58, 13.31], [-9.48, 5.69, 14.06], [-7.58, 11.37, 14.8], [-9.48, 5.69, 16.72], [-7.58, 11.37, 17.46], [-9.48, 5.69, 18.21], [-7.58, 7.58, 20.13], [-9.47, 5.68, 20.84], [-7.59, 11.33, 21.6], [-9.56, 5.75, 23.43], [-7.54, 11.33, 24.12], [-9.58, 5.74, 24.93], [-0.0, 7.57, 6.52], [-1.9, 5.67, 7.28], [-3.8, 3.78, 8.01], [-1.9, 5.69, 9.92], [-3.79, 3.78, 10.66], [-1.9, 5.69, 11.4], [-0.0, 7.58, 13.31], [-1.9, 5.69, 14.06], [-3.79, 3.79, 14.8], [-1.9, 5.69, 16.72], [-3.79, 3.79, 17.46], [-1.9, 5.69, 18.21], [-0.0, 7.58, 20.13], [-1.91, 5.68, 20.84], [-3.78, 3.79, 21.62], [-1.9, 5.72, 23.54], [-3.73, 3.73, 24.37], [-1.87, 5.73, 25.03], [-3.79, 3.78, 6.52], [-1.9, 9.46, 7.28], [-3.8, 7.57, 8.01], [-1.9, 9.48, 9.92], [-3.79, 7.57, 10.66], [-1.9, 9.48, 11.4], [-3.79, 3.79, 13.31], [-1.9, 9.48, 14.06], [-3.79, 7.58, 14.8], [-1.9, 9.48, 16.72], [-3.79, 7.58, 17.46], [-1.9, 9.48, 18.21], [-3.79, 3.79, 20.13], [-1.89, 9.49, 20.86], [-3.79, 7.58, 21.6], [-1.94, 9.52, 23.57], [-3.79, 7.58, 24.14], [-2.0, 9.48, 25.06], [-11.37, 11.36, 6.52], [-13.27, 9.46, 7.28], [3.78, 7.57, 8.01], [-13.27, 9.48, 9.92], [3.79, 7.57, 10.66], [-13.27, 9.48, 11.4], [-11.37, 11.37, 13.31], [-13.27, 9.48, 14.06], [-15.16, 7.58, 14.8], [-13.27, 9.48, 16.72], [0.0, 0.0, 17.46], [-13.27, 9.48, 18.21], [-11.37, 11.37, 20.13], [-13.27, 9.47, 20.83], [-11.36, 15.14, 21.61], [-13.29, 9.58, 23.46], [-15.06, 7.59, 24.27], [-13.3, 9.6, 24.96], [-11.37, 15.15, 6.52], [1.89, 5.67, 7.28], [-0.01, 3.78, 8.01], [1.89, 5.69, 9.92], [-0.0, 3.78, 10.66], [1.9, 5.69, 11.4], [3.79, 7.58, 13.31], [1.9, 5.69, 14.06], [0.0, 3.79, 14.8], [1.9, 5.69, 16.72], [0.0, 3.79, 17.46], [1.9, 5.69, 18.21], [3.79, 7.58, 20.13], [1.91, 5.7, 20.85], [0.01, 3.83, 21.6], [1.91, 5.75, 23.68], [-0.03, 3.83, 24.11], [1.9, 5.76, 25.17], [-0.0, 3.78, 6.52], [-1.9, 1.88, 7.28], [-0.01, 7.57, 8.01], [-1.9, 1.9, 9.92], [-0.0, 7.57, 10.66], [-1.9, 1.9, 11.4], [-0.0, 3.79, 13.31], [-1.9, 1.9, 14.06], [0.0, 7.58, 14.8], [-1.9, 1.9, 16.72], [0.0, 7.58, 17.46], [-1.9, 1.9, 18.21], [-0.0, 3.79, 20.13], [-1.9, 1.89, 20.85], [-0.0, 7.58, 21.61], [-1.8, 1.86, 23.45], [0.0, 7.64, 24.27], [-1.78, 1.86, 24.95], [-9.97, 8.0, 44.67], [-7.91, 12.13, 44.68], [-8.3, 5.02, 44.56], [-5.47, 10.69, 41.85], [-7.35, 6.93, 41.85], [-8.94, 10.07, 41.98], [-9.88, 8.18, 39.06], [-7.99, 11.97, 39.06], [-8.3, 5.02, 39.06], [-5.46, 10.7, 36.21], [-7.36, 6.91, 36.21], [-8.94, 10.07, 36.21], [-9.88, 8.18, 33.35], [-7.99, 11.97, 33.35], [-8.3, 5.02, 33.35], [-5.44, 10.68, 30.52], [-7.35, 6.94, 30.54], [-8.93, 10.11, 30.48], [-9.84, 8.22, 27.64], [-7.95, 12.21, 27.73], [-8.29, 5.01, 27.9], [0.14, 2.95, 44.67], [2.2, 7.08, 44.68], [-13.36, 7.54, 44.56], [-10.52, 13.22, 41.85], [-12.4, 9.45, 41.85], [1.17, 5.02, 41.98], [0.22, 3.12, 39.06], [2.12, 6.91, 39.06], [-13.36, 7.54, 39.06], [-10.51, 13.23, 36.21], [-12.41, 9.44, 36.21], [1.17, 5.02, 36.21], [0.22, 3.12, 33.35], [2.12, 6.91, 33.35], [-13.36, 7.54, 33.35], [-10.54, 13.23, 30.55], [-12.37, 9.46, 30.55], [1.16, 5.0, 30.49], [0.17, 2.9, 27.73], [2.12, 6.88, 27.66], [-13.34, 7.57, 27.91], [-4.92, 5.48, 44.67], [-2.85, 9.61, 44.68], [-3.25, 2.49, 44.56], [-0.41, 8.16, 41.85], [-2.3, 4.4, 41.85], [-3.89, 7.55, 41.98], [-4.83, 5.65, 39.06], [-2.93, 9.44, 39.06], [-3.25, 2.49, 39.06], [-0.41, 8.18, 36.21], [-2.3, 4.39, 36.21], [-3.88, 7.54, 36.21], [-4.83, 5.65, 33.35], [-2.93, 9.44, 33.35], [-3.25, 2.49, 33.35], [-0.4, 8.16, 30.54], [-2.31, 4.42, 30.53], [-3.88, 7.55, 30.47], [-4.96, 5.58, 27.67], [-2.78, 9.52, 27.65], [-3.25, 2.5, 27.92]], "relaxed_positions_A": [[-7.58, 11.36, 6.52], [-9.48, 9.46, 7.28], [-11.38, 7.57, 8.01], [-9.48, 9.48, 9.92], [-11.37, 7.57, 10.66], [-9.48, 9.48, 11.4], [-7.58, 11.37, 13.31], [-9.48, 9.48, 14.06], [-11.37, 7.58, 14.8], [-9.48, 9.48, 16.72], [-11.37, 7.58, 17.46], [-9.48, 9.48, 18.21], [-7.58, 11.37, 20.13], [-9.49, 9.46, 20.88], [-11.39, 7.61, 21.61], [-9.49, 9.43, 23.68], [-11.47, 7.57, 24.28], [-9.48, 9.41, 25.17], [-11.37, 7.57, 6.52], [-9.48, 13.25, 7.28], [-11.38, 11.36, 8.01], [-9.48, 13.27, 9.92], [-11.37, 11.36, 10.66], [-9.48, 13.27, 11.4], [-11.37, 7.58, 13.31], [-9.48, 13.27, 14.06], [-11.37, 11.37, 14.8], [-9.48, 13.27, 16.72], [-11.37, 11.37, 17.46], [-9.48, 13.27, 18.21], [-11.37, 7.58, 20.13], [-9.47, 13.26, 20.86], [-11.37, 11.37, 21.61], [-9.45, 13.16, 23.48], [-11.37, 11.37, 24.26], [-9.43, 13.15, 24.97], [-3.79, 7.57, 6.52], [-5.69, 5.67, 7.28], [-3.8, 11.36, 8.01], [-5.69, 5.69, 9.92], [-3.79, 11.36, 10.66], [-5.69, 5.69, 11.4], [-3.79, 7.58, 13.31], [-5.69, 5.69, 14.06], [-7.58, 3.79, 14.8], [-5.69, 5.69, 16.72], [-7.58, 3.79, 17.46], [-5.69, 5.69, 18.21], [-3.79, 7.58, 20.13], [-5.69, 5.66, 20.89], [-3.8, 11.38, 21.61], [-5.65, 5.65, 23.59], [-7.64, 3.85, 24.37], [-5.59, 5.68, 25.08], [-3.79, 11.36, 6.52], [-5.69, 9.46, 7.28], [-7.59, 7.57, 8.01], [-5.69, 9.48, 9.92], [-7.58, 7.57, 10.66], [-5.69, 9.48, 11.4], [-3.79, 11.37, 13.31], [-5.69, 9.48, 14.06], [-7.58, 7.58, 14.8], [-5.69, 9.48, 16.72], [-7.58, 7.58, 17.46], [-5.69, 9.48, 18.21], [-3.79, 11.37, 20.13], [-5.68, 9.47, 20.86], [-7.57, 7.59, 21.61], [-5.68, 9.44, 23.54], [-7.59, 7.52, 24.29], [-5.69, 9.43, 25.03], [-7.58, 7.57, 6.52], [-9.48, 5.67, 7.28], [-7.59, 11.36, 8.01], [-9.48, 5.69, 9.92], [-7.58, 11.36, 10.66], [-9.48, 5.69, 11.4], [-7.58, 7.58, 13.31], [-9.48, 5.69, 14.06], [-7.58, 11.37, 14.8], [-9.48, 5.69, 16.72], [-7.58, 11.37, 17.46], [-9.48, 5.69, 18.21], [-7.58, 7.58, 20.13], [-9.48, 5.69, 20.86], [-7.59, 11.32, 21.6], [-9.58, 5.75, 23.44], [-7.54, 11.33, 24.14], [-9.56, 5.73, 24.94], [-0.0, 7.57, 6.52], [-1.9, 5.67, 7.28], [-3.8, 3.78, 8.01], [-1.9, 5.69, 9.92], [-3.79, 3.78, 10.66], [-1.9, 5.69, 11.4], [0.0, 7.58, 13.31], [-1.9, 5.69, 14.06], [-3.79, 3.79, 14.8], [-1.9, 5.69, 16.72], [-3.79, 3.79, 17.46], [-1.9, 5.69, 18.21], [0.0, 7.58, 20.13], [-1.9, 5.69, 20.86], [-3.78, 3.79, 21.61], [-1.89, 5.72, 23.54], [-3.74, 3.73, 24.39], [-1.88, 5.72, 25.04], [-3.79, 3.78, 6.52], [-1.9, 9.46, 7.28], [-3.8, 7.57, 8.01], [-1.9, 9.48, 9.92], [-3.79, 7.57, 10.66], [-1.9, 9.48, 11.4], [-3.79, 3.79, 13.31], [-1.9, 9.48, 14.06], [-3.79, 7.58, 14.8], [-1.9, 9.48, 16.72], [-3.79, 7.58, 17.46], [-1.9, 9.48, 18.21], [-3.79, 3.79, 20.13], [-1.89, 9.5, 20.89], [-3.79, 7.58, 21.6], [-1.94, 9.51, 23.58], [-3.79, 7.58, 24.15], [-2.0, 9.48, 25.06], [-11.37, 11.36, 6.52], [-13.27, 9.46, 7.28], [3.78, 7.57, 8.01], [-13.27, 9.48, 9.92], [3.79, 7.57, 10.66], [-13.27, 9.48, 11.4], [-11.37, 11.37, 13.31], [-13.27, 9.48, 14.06], [-15.16, 7.58, 14.8], [-13.27, 9.48, 16.72], [0.0, 0.0, 17.46], [-13.27, 9.48, 18.21], [-11.37, 11.37, 20.13], [-13.27, 9.48, 20.86], [-11.35, 15.14, 21.61], [-13.29, 9.58, 23.47], [-15.06, 7.59, 24.3], [-13.3, 9.58, 24.97], [-11.37, 15.15, 6.52], [1.89, 5.67, 7.28], [-0.01, 3.78, 8.01], [1.89, 5.69, 9.92], [-0.0, 3.78, 10.66], [1.9, 5.69, 11.4], [3.79, 7.58, 13.31], [1.9, 5.69, 14.06], [0.0, 3.79, 14.8], [1.9, 5.69, 16.72], [0.0, 3.79, 17.46], [1.9, 5.69, 18.21], [3.79, 7.58, 20.13], [1.91, 5.71, 20.88], [0.01, 3.84, 21.6], [1.9, 5.74, 23.67], [-0.03, 3.83, 24.14], [1.89, 5.75, 25.16], [-0.0, 3.78, 6.52], [-1.9, 1.88, 7.28], [-0.01, 7.57, 8.01], [-1.9, 1.9, 9.92], [-0.0, 7.57, 10.66], [-1.9, 1.9, 11.4], [0.0, 3.79, 13.31], [-1.9, 1.9, 14.06], [0.0, 7.58, 14.8], [-1.9, 1.9, 16.72], [0.0, 7.58, 17.46], [-1.9, 1.9, 18.21], [0.0, 3.79, 20.13], [-1.89, 1.89, 20.87], [-0.01, 7.58, 21.61], [-1.79, 1.85, 23.46], [0.0, 7.65, 24.3], [-1.8, 1.86, 24.96], [-9.96, 8.01, 44.68], [-7.9, 12.14, 44.68], [-8.3, 5.02, 44.57], [-5.46, 10.69, 41.86], [-7.34, 6.93, 41.86], [-8.93, 10.08, 41.99], [-9.88, 8.18, 39.07], [-7.98, 11.97, 39.07], [-8.3, 5.02, 39.07], [-5.45, 10.71, 36.21], [-7.35, 6.92, 36.21], [-8.93, 10.08, 36.21], [-9.88, 8.18, 33.36], [-7.98, 11.97, 33.36], [-8.3, 5.02, 33.36], [-5.44, 10.69, 30.54], [-7.34, 6.94, 30.56], [-8.92, 10.11, 30.45], [-9.83, 8.22, 27.64], [-7.93, 12.18, 27.73], [-8.28, 5.02, 27.86], [0.14, 2.95, 44.68], [2.21, 7.08, 44.68], [-13.35, 7.55, 44.57], [-10.51, 13.22, 41.86], [-12.4, 9.46, 41.86], [1.17, 5.03, 41.99], [0.23, 3.13, 39.07], [2.13, 6.92, 39.07], [-13.35, 7.55, 39.07], [-10.51, 13.24, 36.21], [-12.4, 9.45, 36.21], [1.18, 5.02, 36.21], [0.23, 3.13, 33.36], [2.13, 6.92, 33.36], [-13.35, 7.55, 33.36], [-10.53, 13.24, 30.55], [-12.38, 9.45, 30.55], [1.17, 4.99, 30.46], [0.16, 2.93, 27.73], [2.12, 6.88, 27.65], [-13.35, 7.56, 27.81], [-4.91, 5.48, 44.68], [-2.85, 9.61, 44.68], [-3.24, 2.5, 44.57], [-0.41, 8.17, 41.86], [-2.29, 4.41, 41.86], [-3.88, 7.55, 41.99], [-4.82, 5.66, 39.07], [-2.93, 9.45, 39.07], [-3.24, 2.5, 39.07], [-0.4, 8.18, 36.21], [-2.3, 4.39, 36.21], [-3.87, 7.55, 36.21], [-4.82, 5.66, 33.36], [-2.93, 9.45, 33.36], [-3.24, 2.5, 33.36], [-0.41, 8.16, 30.56], [-2.31, 4.41, 30.54], [-3.87, 7.55, 30.44], [-4.93, 5.58, 27.66], [-2.81, 9.52, 27.65], [-3.26, 2.48, 27.86]], "largest_force_eV_per_A": 0.014}, "run_times": ["structure search with the learned potential PET-MAD and D3 (243 atoms): 508 s on 16 vCPUs (AMD EPYC).", "r²SCAN+rVV10 potentials and edges of a bulk crystal in our DFT code, 2 runs (3 atoms): 4 to 7 s each on 16 vCPUs (AMD EPYC, Intel Xeon).", "HSE06 band edges of a bulk crystal in our DFT code, 2 runs (3 atoms): 6 to 8 s each on 16 vCPUs (AMD EPYC).", "r²SCAN+rVV10 relaxation of a slab in our DFT code, 3 runs (63 to 243 atoms): 31 to 1,531 s each on 16 vCPUs (AMD EPYC).", "r²SCAN+rVV10 single point of a slab in our DFT code (243 atoms): 374 s on 60 vCPUs (AMD EPYC).", "r²SCAN+rVV10 single point of a slab in our DFT code, 2 runs (63 to 180 atoms): 33 to 96 s each on 16 vCPUs (AMD EPYC)."]}